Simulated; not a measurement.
{"material": "R-3m B₆O(01-12) on Pmc2₁ InGaN₂(010) [wurtzite (10-10)]", "family": "junctions of semiconductors and insulators", "design": {"substrate": "InGaN2", "film": "B6O", "fit": 1}, "method": "One abrupt interface between two stoichiometric slabs in vacuum, at 0 K, with the film strained to the substrate. Indices are on the axes of each space group's standard setting. Each crystal was relaxed beforehand in r²SCAN+rVV10 in VASP. The learned potential PET-MAD ranked its faces and endings, and with D3 chose the arrangement, and but for magnetic metals and some other magnets set the film's thinning and inner displacements and each slab's far face, which DFT holds as they are. r²SCAN+rVV10 in our DFT code (PAW, 480 eV, dipole correction) relaxed up to 6 Å on each side of the interface, and the same atoms of each slab alone, for up to three pairs of endings. The values are those of the pair with the highest work of separation less the cost of its two cuts, which is the potential's less what the bare slabs gain in DFT. Band edges are those of the unstrained bulk crystals in HSE06, plus any spin–orbit shift from r²SCAN in VASP, lined up by the atoms' potentials in each slab's middle, and followed to the interface along any field there.", "check_against_measurements": {"summary": "The valence offsets were compared with published measurements on 103 pairs, whatever face was measured, and the conduction offsets on 40, many of them derived from measured gaps. They were 0.91 and 0.93 eV off (root mean square). Half of the valence offsets were within 0.38 eV, but 19 missed by over 1 eV, and the worst by 3.9 eV. Sorted afterwards, those with a face that is said to be made neutral by a partly filled plane, or with a warning of a field, did no better than predicting no change, and those with a gap of over 6 eV were about 1.2 eV off. The work and the dipole are unchecked. About a fifth of the library was added after this comparison: most of its magnets, ordered alloys and semimetals, every crystal of over 24 atoms, and those with Pr, Nd or a noble gas.", "properties": {"valence offset": {"bar": "missed, with a mean error in a change of 0.92 eV, against a bar of 0.35 and 1.76 for predicting no change", "least_change_taken_as_resolved": "0.95 eV"}, "conduction offset": {"bar": "missed, with a mean error in a change of 0.70 eV, against a bar of 0.35 and 1.42 for predicting no change", "least_change_taken_as_resolved": "0.95 eV"}}}, "warnings": ["Under this face, InGaN₂'s ordered cell has planes with unlike shares of In and Ga, where a random alloy's are alike. So its bare levels and the values belong to this ordering and ending, and needn't be the alloy's.", "InGaN₂ is a small ordered cell, which stands for a crystal whose mixed atoms are usually disordered. Its gap and band edges may differ from a random one's by a few tenths of an eV.", "Nothing tests how far the two crystals would react in time, or whether this interface could be grown. Other faces, endings or oxygen contents can give very different values."], "caution": "Some of these results are doubtful; see the notes after them.", "substrate": {"formula": "InGaN2", "space_group": "Pmc2_1", "lattice_lengths_A": [3.341, 5.848, 5.45], "face": "(010)", "cells_in_the_ending": 1, "outer_planes_before_relaxing": "InN, GaN at 1.0 Å, GaN at 2.8 Å", "on_the_relaxed_bare_face": "each element's outermost atom lies at a depth of 0.0 Å for N, 0.2 Å for In and 0.8 Å for Ga", "hse06_gap_eV": 1.59, "r2scan_rvv10_gap_without_spin_orbit_coupling_eV": 0.82, "spin_orbit_coupling_included": true, "bare_ionisation_energy_eV": 5.83, "bare_electron_affinity_eV": 4.23}, "film": {"formula": "B6O", "space_group": "R-3m", "lattice_lengths_A": [5.373, 5.373, 12.259], "face": "(01-12)", "cells_in_the_ending": 1, "outer_planes_before_relaxing": "B₃, O at 0.6 Å, B₂ at 1.0 Å, B₂ at 1.5 Å", "on_the_relaxed_bare_face": "each element's outermost atom lies at a depth of 0.0 Å for B and 0.5 Å for O", "note": "The lattice lengths are the unstrained crystal's, and the bare levels the strained film's.", "hse06_gap_eV": 2.8, "r2scan_rvv10_gap_without_spin_orbit_coupling_eV": 2.11, "spin_orbit_coupling_included": false, "bare_ionisation_energy_eV": 6.33, "bare_electron_affinity_eV": 3.53}, "fit": "2 cells of B₆O(01-12) on 3 of InGaN₂(010), with [2-1-10] along [001], in 54.6 Å² and 236 atoms; the film is strained by +1.4% and −2.3% in the plane and +0.4% along its normal", "values": {"valence_offset_eV": 0.13, "conduction_offset_eV": 1.34, "work_of_separation_J_per_m2": 3.11, "shortest_distance_across_A": 1.46, "interface_dipole_eV": 0.64, "alignment": "between types I and II, as the two valence edges are nearly level"}, "standard_errors": {"work_of_separation_J_per_m2": 0.01, "valence_offset_eV": 0.2, "conduction_offset_eV": 0.2, "interface_dipole_eV": 0.17, "shortest_distance_across_A": 0.04}, "definitions": {"valence_offset_eV": "The film's valence edge less the substrate's.", "conduction_offset_eV": "The film's conduction edge less the substrate's.", "work_of_separation_J_per_m2": "The energy to part the interface into two relaxed slabs, with the film still strained.", "shortest_distance_across_A": "The shortest distance between an atom of the substrate and one of the film.", "interface_dipole_eV": "How far joining raises the film's levels against the substrate's, from where a common vacuum level puts them.", "standard_errors": "Rough allowances for tied endings, a field in a slab, charge in r²SCAN's bands or a semimetal's gap on the k-mesh. They aren't statistical, and leave out the method's own error."}, "search": ["the learned potential PET-MAD, with D3's dispersion, relaxed 32 placings of 2 pairs of endings, and has a work of separation of 3.66 J/m² for this one", "InGaN₂ ends, before relaxing and in one cell of its face, in InN, GaN at 1.0 Å, GaN at 2.8 Å", "B₆O ends, before relaxing and in one cell of its face, in B₃, O at 0.6 Å, B₂ at 1.0 Å, B₂ at 1.5 Å", "InGaN₂'s indices are on its ordered cell's axes, and its (010) is the (10-10) face of its parent wurtzite"], "other_endings": ["in the same DFT with InGaN₂ ending in GaN, InN at 1.0 Å, which ranks 0.03 J/m² behind: valence offset +0.53 eV, conduction offset +1.74 eV, dipole +0.30 eV and work of separation 3.13 J/m², with a bare ionisation energy of 6.56 eV for InGaN₂ and B–N nearest across (its joined cell's furthest atom, of N, moved 0.39 Å)", "another pair of endings ties with the first, in this ranking or in the potential's alone, so its values could have come first"], "bonding": "shortest distance across 1.46 Å (B–N, the film's atom first); contacts within 1.17 times their covalent radii and 0.7 Å of both atoms' shortest: B–N 5.5 per nm² at 1.46–1.54 Å, O–In 1.8 per nm² at 2.17 Å, B–In 1.8 per nm² at 2.22 Å, B–Ga 1.8 per nm² at 2.23 Å", "structure": {"cell_A": [[0.0, 5.45, 0.0], [-10.023, 0.0, 0.0], [0.0, 0.0, 53.76]], "symbols": "In N Ga N N Ga N In In N Ga N N Ga N In In N Ga N N Ga N In In N Ga N N Ga N In In N Ga N N Ga N In In N Ga N N Ga N In In N Ga N N Ga N In In N Ga N N Ga N In In N Ga N N Ga N In In N Ga N N Ga N In In N Ga N N Ga N In In N Ga N N Ga N In B B B O B B B B B B O B B B B B B O B B B B B B O B B B B B B O B B B B B B O B B B B B B O B B B B B B O B B B B B B O B B B B B B O B B B B B B O B B B B B B O B B B B B B O B B B B B B O B B B B B B O B B B B B B O B B B B B B O B B B B B B O B B B B B B O B B B B B B O B B B", "substrate_atoms": 96, "positions_from_the_learned_potential_A": [[-6.68, 5.25, 6.92], [-6.68, 3.22, 6.69], [-5.01, 2.71, 7.53], [-5.01, 0.78, 7.73], [-5.01, 3.5, 9.38], [-5.01, 5.43, 9.56], [-6.68, 0.57, 10.41], [-6.68, 2.74, 10.45], [-6.68, 5.45, 12.49], [-6.68, 3.28, 12.56], [-5.01, 2.72, 13.46], [-5.01, 0.77, 13.56], [-5.01, 3.5, 15.24], [-5.01, 5.44, 15.34], [-6.68, 0.55, 16.25], [-6.68, 2.72, 16.32], [-6.68, 5.45, 18.34], [-6.68, 3.28, 18.4], [-5.01, 2.72, 19.31], [-5.01, 0.77, 19.41], [-5.01, 3.5, 21.09], [-5.01, 5.44, 21.19], [-6.68, 0.55, 22.1], [-6.68, 2.72, 22.16], [-6.7, 5.45, 24.16], [-6.68, 3.29, 24.19], [-5.01, 2.72, 25.1], [-4.99, 0.78, 25.15], [-5.09, 3.47, 26.82], [-4.97, 5.41, 26.87], [-6.47, 0.34, 27.94], [-6.85, 2.56, 27.82], [-3.34, 5.25, 6.92], [-3.34, 3.22, 6.69], [-1.67, 2.71, 7.53], [-1.67, 0.78, 7.73], [-1.67, 3.5, 9.38], [-1.67, 5.43, 9.56], [-3.34, 0.57, 10.41], [-3.34, 2.74, 10.45], [-3.34, 5.45, 12.49], [-3.34, 3.28, 12.56], [-1.67, 2.72, 13.46], [-1.67, 0.77, 13.56], [-1.67, 3.5, 15.24], [-1.67, 5.44, 15.34], [-3.34, 0.55, 16.25], [-3.34, 2.72, 16.32], [-3.34, 5.45, 18.34], [-3.34, 3.28, 18.4], [-1.67, 2.72, 19.31], [-1.67, 0.77, 19.41], [-1.67, 3.5, 21.09], [-1.67, 5.44, 21.19], [-3.34, 0.55, 22.1], [-3.34, 2.72, 22.16], [-3.26, 0.0, 24.2], [-3.33, 3.28, 24.23], [-1.73, 2.73, 25.22], [-1.69, 0.79, 25.51], [-1.8, 3.59, 26.94], [-1.89, 0.06, 27.39], [-3.66, 0.84, 28.1], [-3.44, 2.97, 28.17], [-0.0, 5.25, 6.92], [-10.02, 3.22, 6.69], [-8.35, 2.71, 7.53], [-8.35, 0.78, 7.73], [-8.35, 3.5, 9.38], [-8.35, 5.43, 9.56], [-10.02, 0.57, 10.41], [-10.02, 2.74, 10.45], [0.0, 5.45, 12.49], [0.0, 3.28, 12.56], [-8.35, 2.72, 13.46], [-8.35, 0.77, 13.56], [-8.35, 3.5, 15.24], [-8.35, 5.44, 15.34], [0.0, 0.55, 16.25], [0.0, 2.72, 16.32], [0.0, 5.45, 18.34], [0.0, 3.28, 18.4], [-8.35, 2.72, 19.31], [-8.35, 0.77, 19.41], [-8.35, 3.5, 21.09], [-8.35, 5.44, 21.19], [0.0, 0.55, 22.1], [0.0, 2.72, 22.16], [-0.04, 0.04, 24.28], [-0.07, 3.3, 24.24], [-8.37, 2.78, 25.05], [-8.32, 0.86, 25.26], [-8.32, 3.68, 26.72], [-8.18, 0.08, 27.05], [-8.96, 1.31, 28.3], [-10.0, 3.07, 27.88], [-8.53, 5.31, 47.07], [-9.9, 4.49, 46.8], [-9.9, 0.67, 46.8], [-7.8, 2.58, 46.47], [-8.41, 3.8, 46.14], [-8.41, 1.36, 46.14], [-0.9, 5.31, 45.69], [-2.52, 5.31, 45.66], [-9.96, 1.31, 45.2], [-9.96, 3.85, 45.2], [-0.54, 2.58, 44.75], [-8.45, 0.74, 44.43], [-8.45, 4.42, 44.43], [-9.95, 5.31, 44.19], [-1.24, 2.58, 43.45], [-7.75, 1.68, 43.21], [-7.75, 3.48, 43.21], [-0.6, 5.31, 42.86], [-1.22, 1.15, 42.42], [-1.22, 4.01, 42.42], [-8.65, 2.58, 41.98], [-0.27, 2.58, 41.95], [-7.71, 4.01, 41.51], [-7.71, 1.15, 41.51], [-8.32, 5.31, 41.06], [-1.17, 3.48, 40.72], [-1.17, 1.68, 40.72], [-2.67, 2.58, 40.47], [-9.0, 5.31, 39.74], [-0.47, 4.41, 39.49], [-0.48, 0.75, 39.49], [-8.36, 2.58, 39.15], [-8.98, 3.88, 38.7], [-8.98, 1.29, 38.7], [-1.37, 5.31, 38.26], [-8.03, 5.31, 38.23], [-0.43, 1.29, 37.79], [-0.43, 3.88, 37.79], [-1.04, 2.58, 37.34], [-8.93, 0.76, 37.0], [-8.93, 4.41, 37.0], [-0.4, 5.31, 36.75], [-1.73, 2.58, 36.02], [-8.23, 1.68, 35.77], [-8.24, 3.48, 35.77], [-1.09, 5.31, 35.43], [-1.7, 1.15, 34.98], [-1.7, 4.01, 34.98], [-9.13, 2.58, 34.54], [-0.76, 2.58, 34.51], [-8.19, 4.01, 34.07], [-8.19, 1.15, 34.07], [-8.79, 5.31, 33.63], [-1.66, 3.49, 33.3], [-1.65, 1.68, 33.29], [-8.17, 2.58, 33.03], [-9.48, 5.31, 32.31], [-0.96, 4.42, 32.11], [-0.94, 0.75, 32.07], [-8.86, 2.57, 31.72], [-9.47, 3.87, 31.29], [-9.47, 1.29, 31.26], [-1.86, 5.3, 30.87], [-8.51, 5.29, 30.79], [-0.96, 1.33, 30.38], [-0.99, 3.85, 30.42], [-1.54, 2.59, 29.98], [-9.44, 0.71, 29.53], [-9.54, 4.44, 29.68], [-0.96, 5.33, 29.34], [-3.52, 5.31, 47.07], [-4.89, 4.49, 46.8], [-4.89, 0.67, 46.8], [-2.79, 2.58, 46.47], [-3.4, 3.8, 46.14], [-3.4, 1.36, 46.14], [-5.91, 5.31, 45.69], [-7.53, 5.31, 45.66], [-4.95, 1.31, 45.2], [-4.95, 3.85, 45.2], [-5.55, 2.58, 44.75], [-3.44, 0.74, 44.43], [-3.44, 4.42, 44.43], [-4.93, 5.31, 44.19], [-6.25, 2.58, 43.45], [-2.74, 1.68, 43.21], [-2.74, 3.48, 43.21], [-5.62, 5.31, 42.86], [-6.23, 1.15, 42.42], [-6.23, 4.01, 42.42], [-3.64, 2.58, 41.98], [-5.29, 2.58, 41.95], [-2.69, 4.01, 41.51], [-2.69, 1.15, 41.51], [-3.3, 5.31, 41.06], [-6.19, 3.48, 40.72], [-6.19, 1.68, 40.72], [-7.68, 2.58, 40.47], [-3.99, 5.31, 39.74], [-5.49, 4.41, 39.49], [-5.49, 0.75, 39.49], [-3.35, 2.58, 39.15], [-3.96, 3.88, 38.7], [-3.97, 1.29, 38.7], [-6.39, 5.31, 38.26], [-3.02, 5.31, 38.23], [-5.44, 1.29, 37.79], [-5.44, 3.88, 37.79], [-6.05, 2.58, 37.34], [-3.92, 0.76, 37.0], [-3.92, 4.41, 37.0], [-5.42, 5.31, 36.75], [-6.74, 2.58, 36.02], [-3.22, 1.68, 35.77], [-3.23, 3.48, 35.77], [-6.1, 5.31, 35.43], [-6.71, 1.15, 34.98], [-6.71, 4.01, 34.98], [-4.12, 2.58, 34.54], [-5.77, 2.58, 34.51], [-3.18, 4.01, 34.07], [-3.18, 1.15, 34.07], [-3.79, 5.31, 33.64], [-6.68, 3.49, 33.29], [-6.66, 1.69, 33.28], [-3.15, 2.57, 33.04], [-4.47, 5.31, 32.32], [-5.98, 4.43, 32.08], [-5.94, 0.76, 32.05], [-3.84, 2.56, 31.73], [-4.46, 3.86, 31.32], [-4.41, 1.28, 31.24], [-6.85, 5.32, 30.82], [-3.5, 5.26, 30.84], [-5.9, 1.32, 30.37], [-5.96, 3.86, 30.38], [-6.52, 2.58, 29.98], [-4.26, 0.55, 29.46], [-4.43, 4.33, 29.69], [-5.97, 5.38, 29.28]], "relaxed_positions_A": [[-6.68, 5.25, 6.92], [-6.68, 3.22, 6.69], [-5.01, 2.71, 7.53], [-5.01, 0.78, 7.73], [-5.01, 3.5, 9.38], [-5.01, 5.43, 9.56], [-6.68, 0.57, 10.41], [-6.68, 2.74, 10.45], [-6.68, 5.45, 12.49], [-6.68, 3.28, 12.56], [-5.01, 2.72, 13.46], [-5.01, 0.77, 13.56], [-5.01, 3.5, 15.24], [-5.01, 5.44, 15.34], [-6.68, 0.55, 16.25], [-6.68, 2.72, 16.32], [-6.68, 5.45, 18.34], [-6.68, 3.28, 18.4], [-5.01, 2.72, 19.31], [-5.01, 0.77, 19.41], [-5.01, 3.5, 21.09], [-5.01, 5.44, 21.19], [-6.68, 0.55, 22.1], [-6.68, 2.72, 22.16], [-6.72, 5.46, 24.16], [-6.74, 3.3, 24.2], [-5.06, 2.71, 25.09], [-5.01, 0.77, 25.15], [-5.16, 3.46, 26.8], [-4.98, 5.4, 26.87], [-6.45, 0.32, 27.97], [-6.86, 2.55, 27.88], [-3.34, 5.25, 6.92], [-3.34, 3.22, 6.69], [-1.67, 2.71, 7.53], [-1.67, 0.78, 7.73], [-1.67, 3.5, 9.38], [-1.67, 5.43, 9.56], [-3.34, 0.57, 10.41], [-3.34, 2.74, 10.45], [-3.34, 5.45, 12.49], [-3.34, 3.28, 12.56], [-1.67, 2.72, 13.46], [-1.67, 0.77, 13.56], [-1.67, 3.5, 15.24], [-1.67, 5.44, 15.34], [-3.34, 0.55, 16.25], [-3.34, 2.72, 16.32], [-3.34, 5.45, 18.34], [-3.34, 3.28, 18.4], [-1.67, 2.72, 19.31], [-1.67, 0.77, 19.41], [-1.67, 3.5, 21.09], [-1.67, 5.44, 21.19], [-3.34, 0.55, 22.1], [-3.34, 2.72, 22.16], [-3.28, 0.0, 24.2], [-3.39, 3.29, 24.21], [-1.79, 2.73, 25.17], [-1.69, 0.8, 25.5], [-1.89, 3.57, 26.89], [-1.91, 0.03, 27.39], [-3.61, 0.8, 28.09], [-3.53, 2.92, 28.14], [-0.0, 5.25, 6.92], [-10.02, 3.22, 6.69], [-8.35, 2.71, 7.53], [-8.35, 0.78, 7.73], [-8.35, 3.5, 9.38], [-8.35, 5.43, 9.56], [-10.02, 0.57, 10.41], [-10.02, 2.74, 10.45], [0.0, 5.45, 12.49], [0.0, 3.28, 12.56], [-8.35, 2.72, 13.46], [-8.35, 0.77, 13.56], [-8.35, 3.5, 15.24], [-8.35, 5.44, 15.34], [0.0, 0.55, 16.25], [0.0, 2.72, 16.32], [0.0, 5.45, 18.34], [0.0, 3.28, 18.4], [-8.35, 2.72, 19.31], [-8.35, 0.77, 19.41], [-8.35, 3.5, 21.09], [-8.35, 5.44, 21.19], [0.0, 0.55, 22.1], [0.0, 2.72, 22.16], [-0.04, 0.05, 24.29], [-0.09, 3.31, 24.26], [-8.4, 2.8, 25.1], [-8.34, 0.87, 25.3], [-8.42, 3.69, 26.85], [-8.16, 0.09, 27.08], [-8.89, 1.38, 28.37], [-10.17, 2.87, 27.75], [-8.42, 5.24, 47.11], [-9.79, 4.43, 46.84], [-9.79, 0.6, 46.84], [-7.69, 2.52, 46.51], [-8.3, 3.74, 46.18], [-8.3, 1.3, 46.18], [-0.79, 5.24, 45.73], [-2.41, 5.24, 45.7], [-9.85, 1.25, 45.24], [-9.85, 3.79, 45.24], [-0.42, 2.52, 44.79], [-8.34, 0.68, 44.47], [-8.34, 4.36, 44.47], [-9.84, 5.24, 44.23], [-1.13, 2.52, 43.49], [-7.64, 1.61, 43.25], [-7.64, 3.42, 43.26], [-0.49, 5.24, 42.9], [-1.11, 1.09, 42.46], [-1.11, 3.95, 42.46], [-8.54, 2.52, 42.02], [-0.16, 2.52, 41.99], [-7.6, 3.95, 41.55], [-7.6, 1.09, 41.55], [-8.21, 5.24, 41.1], [-1.06, 3.42, 40.76], [-1.06, 1.62, 40.76], [-2.56, 2.52, 40.51], [-8.89, 5.24, 39.78], [-0.36, 4.34, 39.53], [-0.37, 0.69, 39.53], [-8.25, 2.52, 39.19], [-8.87, 3.81, 38.74], [-8.87, 1.22, 38.74], [-1.26, 5.24, 38.3], [-7.92, 5.24, 38.27], [-0.32, 1.22, 37.83], [-0.32, 3.81, 37.83], [-0.93, 2.52, 37.39], [-8.82, 0.7, 37.04], [-8.82, 4.34, 37.04], [-0.29, 5.24, 36.79], [-1.62, 2.52, 36.06], [-8.12, 1.62, 35.81], [-8.13, 3.42, 35.81], [-0.98, 5.24, 35.47], [-1.59, 1.09, 35.02], [-1.59, 3.95, 35.02], [-9.02, 2.52, 34.58], [-0.65, 2.52, 34.55], [-8.08, 3.95, 34.11], [-8.08, 1.09, 34.11], [-8.68, 5.24, 33.66], [-1.55, 3.41, 33.33], [-1.55, 1.62, 33.32], [-8.05, 2.52, 33.08], [-9.37, 5.24, 32.35], [-0.85, 4.34, 32.12], [-0.85, 0.66, 32.09], [-8.75, 2.51, 31.76], [-9.36, 3.79, 31.34], [-9.35, 1.22, 31.3], [-1.75, 5.21, 30.87], [-8.4, 5.25, 30.83], [-0.85, 1.24, 30.39], [-0.88, 3.75, 30.43], [-1.4, 2.5, 29.95], [-9.35, 0.7, 29.58], [-9.45, 4.46, 29.77], [-0.84, 5.23, 29.32], [-3.4, 5.24, 47.11], [-4.78, 4.43, 46.84], [-4.78, 0.6, 46.84], [-2.68, 2.52, 46.51], [-3.29, 3.74, 46.18], [-3.29, 1.3, 46.18], [-5.8, 5.24, 45.73], [-7.42, 5.24, 45.7], [-4.84, 1.25, 45.24], [-4.84, 3.79, 45.24], [-5.44, 2.52, 44.79], [-3.33, 0.68, 44.47], [-3.33, 4.36, 44.47], [-4.82, 5.24, 44.23], [-6.14, 2.52, 43.49], [-2.63, 1.61, 43.25], [-2.63, 3.42, 43.26], [-5.51, 5.24, 42.9], [-6.12, 1.09, 42.46], [-6.12, 3.95, 42.46], [-3.53, 2.52, 42.02], [-5.18, 2.52, 41.99], [-2.58, 3.95, 41.55], [-2.58, 1.09, 41.55], [-3.19, 5.24, 41.1], [-6.08, 3.42, 40.76], [-6.08, 1.62, 40.76], [-7.57, 2.52, 40.51], [-3.88, 5.24, 39.78], [-5.38, 4.34, 39.53], [-5.38, 0.69, 39.53], [-3.24, 2.52, 39.19], [-3.85, 3.81, 38.74], [-3.86, 1.22, 38.74], [-6.28, 5.24, 38.3], [-2.91, 5.24, 38.27], [-5.33, 1.22, 37.83], [-5.33, 3.81, 37.83], [-5.94, 2.52, 37.39], [-3.81, 0.7, 37.04], [-3.81, 4.34, 37.04], [-5.3, 5.24, 36.79], [-6.63, 2.52, 36.06], [-3.11, 1.62, 35.81], [-3.12, 3.42, 35.81], [-5.99, 5.24, 35.47], [-6.6, 1.09, 35.02], [-6.6, 3.95, 35.02], [-4.01, 2.52, 34.58], [-5.66, 2.52, 34.55], [-3.07, 3.95, 34.11], [-3.07, 1.09, 34.11], [-3.67, 5.24, 33.67], [-6.57, 3.43, 33.33], [-6.55, 1.63, 33.31], [-3.05, 2.51, 33.07], [-4.35, 5.25, 32.34], [-5.86, 4.36, 32.11], [-5.82, 0.7, 32.09], [-3.72, 2.51, 31.76], [-4.37, 3.8, 31.34], [-4.29, 1.22, 31.26], [-6.74, 5.26, 30.86], [-3.4, 5.2, 30.83], [-5.79, 1.26, 30.39], [-5.87, 3.8, 30.42], [-6.43, 2.52, 30.01], [-4.22, 0.51, 29.48], [-4.36, 4.27, 29.7], [-5.89, 5.33, 29.31]], "largest_force_eV_per_A": 0.03}, "notes_on_the_results": {"warnings": ["The joined cell has rearranged, moving an atom of N in InGaN₂ by 1.5 Å, and another search could end elsewhere."]}, "run_times": ["structure search with the learned potential PET-MAD and D3 (236 atoms): 552 s on 16 vCPUs (AMD EPYC).", "r²SCAN+rVV10 potentials and edges of a bulk crystal in our DFT code, 2 runs (8 to 14 atoms): 4 s each on 16 vCPUs (AMD EPYC).", "HSE06 band edges of a bulk crystal in our DFT code, 2 runs (8 to 14 atoms): 8 to 22 s each on 16 vCPUs (AMD EPYC, Intel Xeon).", "r²SCAN+rVV10 relaxation of a slab in our DFT code, 5 runs (96 to 236 atoms): 105 to 1,998 s each on 16 vCPUs (Intel Xeon).", "r²SCAN+rVV10 single point of a slab in our DFT code, 5 runs (96 to 236 atoms): 28 to 160 s each on 16 vCPUs (AMD EPYC, Intel Xeon)."]}